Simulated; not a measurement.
{"film": "amorphous In–Zn oxide (In:Zn = 5:1)", "defect": "an added N₂ molecule", "series": "N₂ molecules in amorphous In–Zn oxide (In:Zn = 5:1), from site to site", "method": "Plane-wave PAW DFT in our DFT code, at the one k-point (¼, ¼, ¼) and at the film's own fixed lattice. r²SCAN found the structures, with the middle of a smooth cutoff at 330 eV in the searches and then at 540 eV. HSE06, DD-PBE0 and HISS are single points at those structures, at 510 eV. DD-PBE0 has 1/ε∞ = 0.244 of exact exchange, by the film's calculated ε∞, and HISS is a double range-separated hybrid. An even number of electrons was relaxed without spin, and then tested for a lower magnetic state in r²SCAN, but not in the hybrids. \"HSE06, relaxed\" is no single point, but has each structure converged again in HSE06. At each charge DFT relaxed starting structures about the site. Where a first round of those gave a form of the wanted sort, with an even number of electrons, a learned potential proposed more. The lowest form of that sort was taken, which needn't be the lowest in the cell. Where hops were searched, it then settled, step by step, into any lower minimum that it reaches with its charge kept, either over less than 0.2 eV or, if that minimum is no hop away, by a way no higher than its lowest hop. The film wasn't annealed about it. Only whole, neutral N₂ was searched. The first starts lay within about 3.5 Å of the chosen O, and were followed wherever they relaxed to. No dispersion correction was added, which would lower a molecule's energy in the film. Its turning and rattling are treated as harmonic vibrations, which is crude in a wide void. A formation energy counts from the free molecule at rest. The edges are from a 2×2×2 mesh through Γ. Electrons that spread over more than a quarter of the atoms are the band's, and give no value. Atoms' charges and spins, lengths and harmonic wavenumbers are r²SCAN's, the last with all but the defect's own atoms held. A free energy adds the ideal gases, those atoms' modes and an O₂'s spin states, less the chosen O's three modes for each O of the film that those atoms include or replace, and no other change in the film's vibrations or edges. To see whether the glass itself had relaxed, each of r²SCAN's forms was undone and relaxed, which can miss a gain. A form one hop away wasn't, and may include one. It's the end of a hop that was recorded, and others may end lower. In, Ga and Zn count as bonded to O, F or N within 2.65, 2.35 and 2.5 Å, and to Cl within 0.35 more. Two anions are bonded within 2.1 Å, or 2.3 with Cl. A metal's count of O leaves out an added O₂. Its bond to O is broken or made if it passes that length by 0.15 Å on both sides. Coordinates are in Å from the middle of the defect's anions, or from the O that has most of a lone hole, as are a form's distances to the chosen site and to other forms. The film's change leaves out any atom that is added or taken out, with its bonds.", "film's_making": "The film is modelled by 7 cubic, periodic and stoichiometric cells of 174 atoms, with no surface and no hydrogen of their own. A learned potential cooled each from a melt, at 30 K/ps from 1,900 to 700 K, at no pressure. Most compositions were cooled more slowly, but those like this one then tend to crystallise. 1 more of this film's cells was dropped for beginning to crystallise. r²SCAN relaxed the cells to zero pressure, though a cube keeps a shear stress of about 1 GPa, and aged them: it put a vacancy (neutral, and +2) or a proton at each O, or a hydride beside each metal atom, relaxed, undid that and relaxed again, and kept any form that was over 0.04 eV lower with no O–O or metal–metal bond. A wider search can still find lower ones. A sputtered or ALD film isn't made so, and its structure may differ.", "known_errors": "At 30 sites of ten such defects in three compositions, r²SCAN's search was repeated with up to twice the starts and other random shakes. Of their 55 forms, 51 kept their energy within 0.05 eV. The other four differed by 0.3 to 0.5 eV (20 to 35% of r²SCAN's mean gap), two each way, so a search can miss a lower form. In cells four times as large, relaxed again in r²SCAN at the lower cutoff and with no new search, 55 formation energies moved by 0.13 eV, and 39 levels by 0.12 (root mean squares; both about 9% of that gap). Those of charged added O, of two holes and of two trapped electrons moved by up to 0.5. At the same structures, 16 r²SCAN levels differed in VASP by 0.04 eV, and 47 formation energies by 0.08 (root mean squares; 3 and 6% of that gap).", "lab_check": "No energy or level of this defect in an amorphous film was compared with a measurement, so those and their trends with composition are unchecked.", "cell": {"atoms": "In60 Zn12 O102", "side_Å": 13.24, "film's_density_g/cm³": 6.63}, "site": "cell 6, site 87, an O that was chosen beside its cell's widest void", "cell's_gap_eV": {"r²SCAN": 1.03, "HSE06": 2.03, "DD-PBE0": 2.66, "HISS": 2.93, "HSE06, relaxed": 2.12}, "charges": [{"charge": "0", "starting_structures": "36", "it_is": "an N₂ molecule", "bonds": ["N–N at 1.096 Å"], "its_anions": [{"atom": "N", "its_metals_(and_how_many_O_each_has)": "none", "Bader_charge_e": -0.06}, {"atom": "N", "its_metals_(and_how_many_O_each_has)": "In at 2.56 Å (5 O)", "Bader_charge_e": -0.07}], "from_the_chosen_site_Å": 2.3, "film's_change": {"furthest_move": "O by 1.14 Å", "move_over_0.5_Å": "3 O and 1 Zn", "bonds_broken": "4 In–O and 1 Zn–O", "bonds_made": "2 In–O and 1 Zn–O"}, "atoms_within_3.5_Å_xyz": "N 0.27 -0.35 -0.32; N -0.27 0.35 0.32; O -1.27 -2.41 -0.07; O 1.20 0.56 2.42; Zn 2.60 0.86 1.02; O -2.71 0.21 -1.14; In -2.48 1.63 0.51; In 2.12 0.79 -2.04; O 2.04 2.24 -0.41; O 3.01 -0.31 -0.48; In -1.98 -1.54 -1.90; O -1.38 2.65 -1.00; O 0.30 1.14 -2.95; In 0.61 -3.13 -0.78; O 1.59 -2.68 1.08; In 0.39 3.34 0.18; O -0.11 -2.21 -2.56; In 1.01 -1.58 2.86; O -2.94 0.05 1.90", "its_own_atoms'_wavenumbers_cm⁻¹": [2354, 264, 234, 197, 154, 117], "formation_energy_eV": {"r²SCAN": 0.93, "HSE06": 1.31, "DD-PBE0": 1.3, "HISS": 1.13, "HSE06, relaxed": 1.31}, "to_add_for_a_free_energy_eV": {"against": "1 bar of N₂"}}], "note_on_the_runs": "A run of rough relaxations has up to four, with the time of all and the steps of the longest.", "run_times": ["rough r²SCAN relaxations of a search, in our DFT code, 11 runs (174 to 176 atoms): 86 to 1,998 s each on 4 vCPUs (AMD EPYC, Intel Xeon).", "relaxations with a learned potential, and not DFT (176 atoms): 9 s on one shared H100.", "r²SCAN relaxation and single point, in our DFT code, 3 runs (174 to 176 atoms): 226 to 340 s each on 8 vCPUs (AMD EPYC, Intel Xeon).", "single points in HSE06, DD-PBE0, HISS, with the search for lower states, in our DFT code, 2 runs (174 to 176 atoms): 47 to 62 s each on one H100.", "HSE06 relaxation and single point, in our DFT code, 2 runs (174 to 176 atoms): 23 s each on one H100.", "r²SCAN force constants by finite differences, in our DFT code, 2 runs (174 to 176 atoms): 295 to 853 s each on 8 vCPUs (AMD EPYC, Intel Xeon).", "the molecule N₂ in each method, with its modes, in our DFT code (2 atoms): 167 s on 8 vCPUs (AMD EPYC).", "rough r²SCAN relaxations of a search, in our DFT code (174 atoms): 41 s on 8 vCPUs (AMD EPYC).", "single points in r²SCAN, HSE06, DD-PBE0, HISS, with the search for lower states, in our DFT code (174 atoms): 137 s on one H100.", "single points in HSE06, with the search for lower states, in our DFT code (174 atoms): 40 s on one H100."]}